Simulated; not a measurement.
{"property": "ideal tensile strength", "host": "SrF2", "host_structure": "fluorite-type", "load": "tension along [1 1 0]", "series": ["Ideal strengths of fluorite-type SrF2", "The ideal strength of fluorite-type crystals in tension along [1 1 0]"], "definition": "The crystal is stretched along [1 1 0], which is z, with its atoms and the other five stresses relaxed. The x axis is along [0 0 1]. The ideal strength is the first peak of the true stress against the engineering strain, along a path that keeps the cell's periodicity and the symmetry that the load leaves. It is an upper bound for a crystal with no defects, and real ones usually fail far below it.", "method": "r²SCAN, PBEsol and RPBE each relaxed the crystal and followed its own path, in VASP 6.6.1 (a patched build), in a cell of 3 atoms with 512 k-points and Gaussian smearing of 0.07 eV. All values are from plane waves to 600 eV and the PAW datasets Sr_sv_GW and F_GW_new. Stresses were corrected for the basis's Pulay stress. An optimiser of ours relaxed whatever the load's symmetry leaves free, until what was left should change the stress by about 1% or 0.02 GPa, though a point, even the peak, can be some 6% high where the crystal is about to give way. The highest point was then nudged, within that symmetry, and relaxed again more tightly. A fall of under 2% or 0.03 GPa isn't counted as a peak. The peak is the highest calculated point, so its strain can be off by half a step, and its stress can be about 2% low. HSE06 is a single point at r²SCAN's peak, on 125 k-points. Its stress is the slope of its energy along that path, with r²SCAN's change to the finer mesh added, so it only estimates its own peak. The runs had no spin. r²SCAN's path was tested near its highest stress, and further back if it was unstable there. The test took the phonons by finite displacements (Phonopy), at the 8 wavevectors of a supercell of 24 atoms with 24 k-points, and long waves in every direction from the elastic constants under that stress. It misses instabilities at other wavevectors, and any that has healed by that strain. Wavevectors are in the conventional cell's reciprocal vectors. A long wave's stiffness isn't given where a phonon at Γ is imaginary. Gaps are those on the k-mesh. There is no spin–orbit coupling, zero-point motion or temperature.", "known_errors": "On the cases calculated so far, the main method missed its check against published measurements, most of them taken from abstracts or at second hand: the limit in tension should be at least the strength of the best whiskers, nanowires and sheets, and was 2.4 times that at the median of 31 axes. But it was over 10% below in 5, mostly fcc metals along [1 1 0], whose measurements are themselves doubtful. Over all, the order was right in 84% of the pairs whose measurements differ by over 30%. In a sample of cases, a finer k-mesh with less smearing moved most peaks by under 1%, but several metals' by up to 7%. Where a curve pauses, the mesh can also decide whether that pause counts as the first peak, and so change the value severalfold. Single points in a second code, our DFT code, on the same structures gave most peak stresses within 2%, and all over 1 GPa within 6%. Where PBEsol's peak was estimated in the same way as HSE06's, as a test, it missed that functional's own by 1% at the median, but by over 10% in a few cases.", "peak_stress_GPa": {"r2SCAN": 11.6, "PBEsol": 10.8, "RPBE": 7.03, "HSE06": 10.2}, "agreement": "The methods span 4.57 GPa, or 46% of their mean size.", "strain_at_the_peak_percent": {"r2SCAN": 25.0, "PBEsol": 25.0, "RPBE": 22.5}, "how_the_path_ends": {"r2SCAN, PBEsol and RPBE": "The stress passes through a smooth peak."}, "earlier_instability": "In r²SCAN the path becomes unstable at about 14.1% strain and 9.58 GPa, which is 82% of its highest stress, by a soft phonon at q = (1, 0, 0). Beyond that the crystal would leave this path. It may fail there, or turn into a less symmetric form that carries more, which wasn't followed.", "peak_stress_over_modulus_under_this_load_r2SCAN": 0.13, "unstrained_crystal": {"space_group": "Fm-3m (225)", "conventional_cell_to_which_the_indices_refer": {"r2SCAN": {"a_ang": 5.789}, "PBEsol": {"a_ang": 5.761}, "RPBE": {"a_ang": 5.965}}, "modulus_under_this_load_from_the_elastic_constants_r2SCAN_GPa": 89, "the_same_from_a_parabola_through_the_path's_first_three_points_r2SCAN_GPa": 90, "structure_r2SCAN": {"cell_ang": [[2.894, -2.047, 2.047], [2.894, 2.047, 2.047], [0.0, 0.0, 4.093]], "atoms_ang": ["Sr 0.000 0.000 0.000", "F 1.447 0.000 2.047", "F 4.341 0.000 6.140"]}}, "path_r2SCAN": {"columns": ["strain_percent", "stress_GPa", "energy_meV_per_atom", "volume_change_percent", "strain_along_x_percent", "strain_along_y_percent", "the_Sr–F_bond_that_stretches_most_ang", "gap_eV"], "rows": ["0.0 | 0.0 | 0.0 | 0.0 | 0.0 | 0.0 | 2.507 | 7.6", "1.0 | 0.89 | 0.4 | 0.4 | -0.2 | -0.4 | 2.517 | 7.56", "2.5 | 2.18 | 2.7 | 1.1 | -0.5 | -0.9 | 2.535 | 7.5", "5.0 | 4.22 | 10.6 | 2.2 | -1.0 | -1.7 | 2.566 | 7.39", "7.5 | 6.03 | 23.1 | 3.4 | -1.4 | -2.5 | 2.601 | 7.27", "10.0 | 7.61 | 39.6 | 4.8 | -1.7 | -3.1 | 2.639 | 7.16", "12.5 | 8.91 | 59.4 | 6.3 | -1.9 | -3.7 | 2.679 | 7.04", "15.0 | 9.93 | 81.8 | 7.8 | -2.0 | -4.3 | 2.72 | 6.93", "17.5 | 10.7 | 106.2 | 9.6 | -2.1 | -4.7 | 2.764 | 6.81", "20.0 | 11.2 | 131.8 | 11.4 | -2.1 | -5.2 | 2.809 | 6.71", "22.5 | 11.5 | 158.4 | 13.3 | -2.1 | -5.5 | 2.855 | 6.59", "25.0 | 11.6 | 185.4 | 15.2 | -2.0 | -5.9 | 2.902 | 6.49", "27.5 | 11.6 | 212.4 | 17.3 | -1.9 | -6.2 | 2.95 | 6.4", "30.0 | 11.5 | 239.1 | 19.5 | -1.8 | -6.4 | 2.998 | 6.3", "32.5 | 11.2 | 265.4 | 21.7 | -1.6 | -6.7 | 3.048 | 6.21"]}, "tests_of_stability_r2SCAN": {"columns": ["strain_percent", "lowest_phonon", "stiffness_of_the_softest_long_wave_GPa"], "rows": ["12.5 | 1.44 THz at q = (1, 0, 0) | 13.5", "15.0 | 1.19i THz at q = (0, 0, 1) | 7.2", "17.5 | 2.34i THz at q = (0, 0, 1) | –", "20.0 | 2.98i THz at q = (0, 0, 1) | –"]}, "path_PBEsol_strain_percent_and_stress_GPa": "0.0 -0.02; 1.0 0.85; 2.5 2.09; 5.0 4.02; 7.5 5.74; 10.0 7.21; 12.5 8.41; 15.0 9.36; 17.5 10.0; 20.0 10.5; 22.5 10.7; 25.0 10.8; 27.5 10.7; 30.0 10.5", "path_RPBE_strain_percent_and_stress_GPa": "0.0 0.0; 1.0 0.65; 2.5 1.57; 5.0 2.95; 7.5 4.1; 10.0 5.04; 12.5 5.8; 15.0 6.34; 17.5 6.71; 20.0 6.94; 22.5 7.03; 25.0 7.0; 27.5 6.92; 30.0 6.75", "at_the_highest_stress_r2SCAN": {"space_group": "Immm (71)", "stresses_xx_yy_zz_yz_xz_xy_GPa_tension_positive": [-0.01, -0.01, 11.6, 0.0, 0.0, 0.0], "bonds_in_the_cell_with_their_lengths_unstrained_and_here_ang": ["4 Sr–F: 2.51 to 2.90", "4 F–F: 2.89 to 3.20", "1 F–F: 2.89 to 2.93", "4 Sr–F: 2.51 to 2.42", "1 F–F: 2.89 to 2.74"], "structure": {"cell_ang": [[2.836, -1.926, 2.558], [2.836, 1.926, 2.558], [0.0, 0.0, 5.116]], "atoms_ang": ["Sr 0.000 0.000 0.000", "F 1.370 0.000 2.558", "F 4.301 0.000 7.675"]}}, "gaps_there_on_HSE06's_mesh_eV": {"HSE06": 7.85, "r2SCAN": 6.5}, "run_times": ["r²SCAN relaxation of the crystal, in VASP (3 atoms): 103 s on 16 vCPUs (AMD EPYC).", "r²SCAN relaxations along the path, in VASP (3 atoms): 792 s on 16 vCPUs (AMD EPYC).", "HSE06 single point at the peak, in VASP (3 atoms): 322 s on 32 vCPUs (AMD EPYC).", "r²SCAN single point at the peak, in VASP (3 atoms): 34 s on 16 vCPUs (AMD EPYC).", "r²SCAN phonons and stiffness of the unstrained crystal, in VASP (24 atoms): 442 s on 32 vCPUs (AMD EPYC).", "r²SCAN phonons and stiffness of the strained crystal, in VASP, 4 runs (24 atoms): 358 to 501 s each on 32 vCPUs (AMD EPYC, Intel Xeon).", "PBEsol relaxation of the crystal, in VASP (3 atoms): 14 s on 16 vCPUs (AMD EPYC).", "PBEsol relaxations along the path, in VASP (3 atoms): 209 s on 16 vCPUs (AMD EPYC).", "RPBE relaxation of the crystal, in VASP (3 atoms): 43 s on 16 vCPUs (AMD EPYC).", "RPBE relaxations along the path, in VASP (3 atoms): 277 s on 16 vCPUs (AMD EPYC)."]}